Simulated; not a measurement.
{"formula": "KBaAs", "space_group": "P6_3/mmc", "property": "orbital make-up of the electronic states", "method": {"name": "r²SCAN+rVV10, with Löwdin's projections of the states", "program": "our DFT code", "known_error": "In our tests on 61 crystals, our DFT code and VASP agreed within 0.05 eV on a centre and 1 point on a share nine times in ten, but another choice of orbitals often changes a share by 10 to 60% of itself, and typically moves a centre by 0.1 eV, or by 0.3 for an early metal's d and 0.7 for a metal's p."}, "notes": ["Our DFT code projects the states on free atoms' orbitals, made orthogonal by Löwdin's method, and our own script averages over energy, so counts and shares are approximate.", "A shell's centre is the mean energy of the middle 80% of its filled states, over all its element's atoms, and its marks are the means around their 10% and 90% points. Its count includes its share of the bonds, so a formally empty shell has one too.", "Energies are from the valence-band top, and states are counted down to −17 eV. A shell may have gaps between its marks, so its centre is a mean and needn't be a level. Weight in a distant band can pull a mark far out, and the centre too.", "The shares of the highest filled and the lowest empty state are means over any states that are degenerate with them. Those within 0.3 eV can differ, since a flatter band nearby can outweigh that state.", "The rest of the states lies in shells that aren't named, such as most elements' outer s, or in no orbital, as between the atoms. Most metals' empty p shells aren't projected on, so their neighbours' counts and shares take in part of that weight.", "The empty d shell of Ba is projected on for the shares, and not for the counts.", "The d shell of Ba is wide enough to take in part of the neighbours' states, so its weight in the filled states can be too high.", "These states are calculated without spin–orbit coupling, which would split Ba 5p."], "caution": "The crystal's structure or ground state is in some doubt; see the notes after the results.", "structure": {"cell": {"a": 5.669, "c": 7.062}, "sites": [["K", "2a", 0, 0, 0], ["Ba", "2c", "1/3", "2/3", 0.25], ["As", "2d", "1/3", "2/3", 0.75]], "relaxed_in": "r²SCAN+rVV10", "starting_structure": "a guess, made by putting other elements into another crystal's structure, and relaxing or resizing it with learned potentials"}, "values": {"filled_shells": {"K 3p": {"electrons_per_atom": 6.0, "centre_eV": -15.66, "lower_mark_eV": -15.9, "upper_mark_eV": -15.6}, "Ba 5p": {"electrons_per_atom": 6.0, "centre_eV": -13.59, "lower_mark_eV": -13.8, "upper_mark_eV": -13.2}, "As 4s": {"electrons_per_atom": 1.8, "centre_eV": -9.22, "lower_mark_eV": -9.9, "upper_mark_eV": -9.1}, "As 4p": {"electrons_per_atom": 4.9, "centre_eV": -1.29, "lower_mark_eV": -2.0, "upper_mark_eV": -0.8}}, "shares_within_0.3_eV_of_the_valence_band_top_percent": {"As 4p": 87, "Ba 5d": 8, "As 4s": 1, "the rest": 4}, "shares_within_0.3_eV_of_the_conduction_band_bottom_percent": {"Ba 5d": 86, "As 4p": 4, "the rest": 9}, "shares_of_the_highest_filled_state_percent": {"As 4p": 97, "the rest": 3}, "shares_of_the_lowest_empty_state_percent": {"Ba 5d": 91, "the rest": 9}}, "ground_state": {"method": "r²SCAN+rVV10", "program": "our DFT code", "energy_above_hull_meV_per_atom": 0, "magnetic_order": "none"}, "notes_on_the_results": {"notes": ["The highest energy at which K 3p holds most of the states is −15.48 eV, and the next band begins 1.65 eV above that. The highest energy at which Ba 5p holds most of the states is −13.38 eV, and the next band begins 3.70 eV above that.", "The remaining notes are on the crystal's structure and ground state.", "At its size, the gap in r²SCAN+rVV10 is typically 20 to 40% too narrow, by our tests, and can be under half the real one."]}, "run_times": {"this_property": ["Our DFT code, r²SCAN+rVV10 single point with density of states, 2 runs (6 atoms, 144 k-points, 968-point k-mesh for the density of states): 5 to 11 s each on 16 vCPUs.", "Of these, the runs added for the analysis of the shells (methods run: r²SCAN+rVV10) used 80 vCPU-seconds.", "Of these, the runs added for the analysis of the band edges (methods run: r²SCAN+rVV10) used 2.9 vCPU-minutes.", "A calculation may also rest on runs that weren't added for it."]}}